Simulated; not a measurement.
{"series": "Whole layers of Ag", "what_changes": "the substrate", "about": "These values are gathered from the members' own records, and the series may have further members that aren't given here. A pair of members is compared in the methods that have both. The methods disagree on it if two put it in opposite orders, each by more than any stated margin, and it's otherwise too close to tell if one is within that margin. Signs are counted likewise. A percentage is null where the mean size is within the margin. Agreement between methods doesn't show that they're right.", "quantities": [{"quantity": "layer 1's energy per atom over the bulk metal, in eV", "methods_and_checks": ["Slab DFT in our DFT code, on pseudomorphic layers in the face's smallest cell, whose stacking r²SCAN+rVV10 chose and each method relaxed (VASP's values are single points). A negative first layer wets. This method missed our own mark against measurements. In r²SCAN+rVV10 the first layer's sign gave the observed growth in 29 of 35 pairs, and wrongly said 'wets' in 1 and 'does not wet' in 5, while guessing that metals alone are wetted gets 29. Most of the latter misses are cobalt's. Real growth needn't be in equilibrium, and no nitride or carbide was among those pairs. On twelve of their own faces, metals' layers, which should be zero, were within 0.04 eV of it (about 1% of their cohesive energies). The smallest cell can hold a layer that isn't stable. "], "members": [{"member": "Al(100)", "r²SCAN+rVV10": -0.03, "PBEsol": -0.13, "rev-vdW-DF2": -0.07, "RPBE": -0.17}, {"member": "Al(110)", "r²SCAN+rVV10": -0.06, "PBEsol": -0.23, "rev-vdW-DF2": -0.14, "RPBE": -0.27}, {"member": "Al(111)", "r²SCAN+rVV10": 0.03, "PBEsol": -0.09, "rev-vdW-DF2": -0.04, "RPBE": -0.11}, {"member": "Au(100)", "r²SCAN+rVV10": -0.1, "PBEsol": -0.08, "rev-vdW-DF2": -0.08, "RPBE": -0.06}, {"member": "Au(110)", "r²SCAN+rVV10": -0.16, "PBEsol": -0.13, "rev-vdW-DF2": -0.13, "RPBE": -0.1}, {"member": "Au(111)", "r²SCAN+rVV10": -0.04, "PBEsol": -0.01, "rev-vdW-DF2": -0.03, "RPBE": -0.01}, {"member": "Fe(100)", "r²SCAN+rVV10": -0.22, "PBEsol": -0.37, "rev-vdW-DF2": -0.35, "RPBE": -0.32}, {"member": "Hf(0001)", "note": "Its own record lists doubts.", "r²SCAN+rVV10": -0.4, "PBEsol": -0.42, "rev-vdW-DF2": -0.45, "RPBE": -0.55}, {"member": "Ir(100)", "r²SCAN+rVV10": -0.54, "PBEsol": -0.53, "rev-vdW-DF2": -0.5, "RPBE": -0.45}, {"member": "Ir(110)", "r²SCAN+rVV10": -0.61, "PBEsol": -0.62, "rev-vdW-DF2": -0.6, "RPBE": -0.54}, {"member": "Ir(111)", "r²SCAN+rVV10": -0.23, "PBEsol": -0.24, "rev-vdW-DF2": -0.23, "RPBE": -0.15}, {"member": "Mg(0001)", "r²SCAN+rVV10": 0.24, "PBEsol": 0.14, "rev-vdW-DF2": 0.09, "RPBE": -0.08}, {"member": "Nb(100)", "r²SCAN+rVV10": -0.36, "PBEsol": -0.44, "rev-vdW-DF2": -0.48, "RPBE": -0.51}, {"member": "Nb(110)", "r²SCAN+rVV10": -0.34, "PBEsol": -0.38, "rev-vdW-DF2": -0.39, "RPBE": -0.42}, {"member": "Os(0001)", "r²SCAN+rVV10": -0.29, "PBEsol": -0.33, "rev-vdW-DF2": -0.31, "RPBE": -0.24}, {"member": "Pd(100)", "note": "Its own record lists doubts.", "r²SCAN+rVV10": -0.43, "PBEsol": -0.42, "rev-vdW-DF2": -0.42, "RPBE": -0.37}, {"member": "Pd(110)", "note": "Its own record lists doubts.", "r²SCAN+rVV10": -0.5, "PBEsol": -0.51, "rev-vdW-DF2": -0.51, "RPBE": -0.45}, {"member": "Pd(111)", "note": "Its own record lists doubts.", "r²SCAN+rVV10": -0.28, "PBEsol": -0.29, "rev-vdW-DF2": -0.29, "RPBE": -0.24}, {"member": "Pt(100)", "r²SCAN+rVV10": -0.54, "PBEsol": -0.5, "rev-vdW-DF2": -0.49, "RPBE": -0.45}, {"member": "Pt(110)", "note": "Its own record lists doubts.", "r²SCAN+rVV10": -0.64, "PBEsol": -0.61, "rev-vdW-DF2": -0.6, "RPBE": -0.55}, {"member": "Pt(111)", "note": "Its own record lists doubts.", "r²SCAN+rVV10": -0.33, "PBEsol": -0.31, "rev-vdW-DF2": -0.31, "RPBE": -0.25}, {"member": "Re(0001)", "r²SCAN+rVV10": -0.22, "PBEsol": -0.28, "rev-vdW-DF2": -0.27, "RPBE": -0.21}, {"member": "Rh(100)", "r²SCAN+rVV10": -0.42, "PBEsol": -0.42, "rev-vdW-DF2": -0.41, "RPBE": -0.36}, {"member": "Rh(110)", "note": "Its own record lists doubts.", "r²SCAN+rVV10": -0.44, "PBEsol": -0.48, "rev-vdW-DF2": -0.48, "RPBE": -0.43}, {"member": "Rh(111)", "note": "Its own record lists doubts.", "r²SCAN+rVV10": -0.2, "PBEsol": -0.21, "rev-vdW-DF2": -0.2, "RPBE": -0.14}, {"member": "Ru(0001)", "r²SCAN+rVV10": -0.25, "PBEsol": -0.29, "rev-vdW-DF2": -0.27, "RPBE": -0.21}, {"member": "Ta(100)", "r²SCAN+rVV10": -0.42, "PBEsol": -0.5, "rev-vdW-DF2": -0.51, "RPBE": -0.55}, {"member": "Ta(110)", "r²SCAN+rVV10": -0.39, "PBEsol": -0.42, "rev-vdW-DF2": -0.42, "RPBE": -0.46}, {"member": "Ti(0001)", "note": "Its own record lists doubts.", "r²SCAN+rVV10": -0.36, "PBEsol": -0.49, "rev-vdW-DF2": -0.48, "RPBE": -0.52}, {"member": "W(100)", "note": "Its own record lists doubts.", "r²SCAN+rVV10": -0.53, "PBEsol": -0.57, "rev-vdW-DF2": -0.57, "RPBE": -0.61}, {"member": "W(110)", "r²SCAN+rVV10": -0.32, "PBEsol": -0.38, "rev-vdW-DF2": -0.36, "RPBE": -0.35}, {"member": "Zn(0001)", "r²SCAN+rVV10": 0.49, "PBEsol": 0.41, "rev-vdW-DF2": 0.4, "RPBE": 0.33}, {"member": "Zr(0001)", "note": "Its own record lists doubts.", "r²SCAN+rVV10": -0.31, "PBEsol": -0.37, "rev-vdW-DF2": -0.42, "RPBE": -0.52}, {"member": "bare TaC(100)", "r²SCAN+rVV10": 0.52, "PBEsol": 0.46, "rev-vdW-DF2": 0.39, "RPBE": 0.35}, {"member": "bare TiC(100)", "r²SCAN+rVV10": 0.57, "PBEsol": 0.5, "rev-vdW-DF2": 0.42, "RPBE": 0.4}, {"member": "bare TiN(100)", "r²SCAN+rVV10": 0.65, "PBEsol": 0.68, "rev-vdW-DF2": 0.55, "RPBE": 0.48}, {"member": "bare TiN(111), ending in Ti", "note": "Its own record lists doubts.", "r²SCAN+rVV10": -0.5, "PBEsol": -0.59, "rev-vdW-DF2": -0.61, "RPBE": -0.62}, {"member": "bare WC(0001), ending in W", "r²SCAN+rVV10": -0.34, "PBEsol": -0.42, "rev-vdW-DF2": -0.41, "RPBE": -0.37}, {"member": "bare ZrN(100)", "r²SCAN+rVV10": 0.67, "PBEsol": 0.72, "rev-vdW-DF2": 0.56, "RPBE": 0.45}, {"member": "bare cubic TaN(100)", "note": "Its own record lists doubts.", "r²SCAN+rVV10": 0.47, "PBEsol": 0.53, "rev-vdW-DF2": 0.38, "RPBE": 0.32}, {"member": "bare θ-TaN(0001), ending in Ta", "note": "Its own record lists doubts.", "r²SCAN+rVV10": -0.53, "PBEsol": -0.58, "rev-vdW-DF2": -0.57, "RPBE": -0.55}, {"member": "monolayer MoS₂", "r²SCAN+rVV10": 0.96, "PBEsol": 0.94, "rev-vdW-DF2": 0.79}, {"member": "monolayer WSe₂", "r²SCAN+rVV10": 1.18, "PBEsol": 1.17, "rev-vdW-DF2": 1.0}, {"member": "monolayer WS₂", "r²SCAN+rVV10": 0.99, "PBEsol": 0.98, "rev-vdW-DF2": 0.83}], "agreement": {"margin": 0.04, "PBEsol against r²SCAN+rVV10": {"on_each_member's_sign": {"agree": 41, "disagree": 0, "too_close_to_tell": 3}, "on_each_pair's_order": {"agree": 813, "disagree": 8, "too_close_to_tell": 125}, "mean_difference": -0.0352, "mean_absolute_difference_as_percent_of_the_mean_size": 12.2, "mean_absolute_difference_in_changes_between_members_as_percent_of_their_mean_size": 12.5}, "rev-vdW-DF2 against r²SCAN+rVV10": {"on_each_member's_sign": {"agree": 41, "disagree": 0, "too_close_to_tell": 3}, "on_each_pair's_order": {"agree": 810, "disagree": 5, "too_close_to_tell": 131}, "mean_difference": -0.0552, "mean_absolute_difference_as_percent_of_the_mean_size": 16.1, "mean_absolute_difference_in_changes_between_members_as_percent_of_their_mean_size": 14.8}, "RPBE against r²SCAN+rVV10": {"on_each_member's_sign": {"agree": 37, "disagree": 1, "too_close_to_tell": 3}, "on_each_pair's_order": {"agree": 637, "disagree": 44, "too_close_to_tell": 139}, "mean_difference": -0.0529, "mean_absolute_difference_as_percent_of_the_mean_size": 28.0, "mean_absolute_difference_in_changes_between_members_as_percent_of_their_mean_size": 33.0}}}, {"quantity": "layer 2's energy per atom over the bulk metal, in eV", "methods_and_checks": ["Slab DFT in our DFT code, on pseudomorphic layers in the face's smallest cell, whose stacking r²SCAN+rVV10 chose and each method relaxed (VASP's values are single points). A negative first layer wets. This method missed our own mark against measurements. In r²SCAN+rVV10 the first layer's sign gave the observed growth in 29 of 35 pairs, and wrongly said 'wets' in 1 and 'does not wet' in 5, while guessing that metals alone are wetted gets 29. Most of the latter misses are cobalt's. Real growth needn't be in equilibrium, and no nitride or carbide was among those pairs. On twelve of their own faces, metals' layers, which should be zero, were within 0.04 eV of it (about 1% of their cohesive energies). The smallest cell can hold a layer that isn't stable. "], "members": [{"member": "Al(100)", "r²SCAN+rVV10": 0.07, "PBEsol": 0.07, "rev-vdW-DF2": 0.05, "RPBE": 0.04}, {"member": "Al(110)", "r²SCAN+rVV10": 0.14, "PBEsol": 0.11, "rev-vdW-DF2": 0.11, "RPBE": 0.08}, {"member": "Al(111)", "r²SCAN+rVV10": 0.01, "PBEsol": 0.0, "rev-vdW-DF2": -0.01, "RPBE": 0.01}, {"member": "Au(100)", "r²SCAN+rVV10": -0.04, "PBEsol": -0.03, "rev-vdW-DF2": -0.03, "RPBE": -0.03}, {"member": "Au(110)", "r²SCAN+rVV10": 0.03, "PBEsol": 0.04, "rev-vdW-DF2": 0.03, "RPBE": 0.03}, {"member": "Au(111)", "r²SCAN+rVV10": -0.03, "PBEsol": -0.02, "rev-vdW-DF2": -0.02, "RPBE": -0.02}, {"member": "Fe(100)", "r²SCAN+rVV10": -0.04, "PBEsol": -0.01, "rev-vdW-DF2": -0.01, "RPBE": 0.0}, {"member": "Hf(0001)", "note": "Its own record lists doubts.", "r²SCAN+rVV10": 0.16, "PBEsol": 0.16, "rev-vdW-DF2": 0.12, "RPBE": 0.09}, {"member": "Ir(100)", "r²SCAN+rVV10": -0.02, "PBEsol": 0.0, "rev-vdW-DF2": 0.0, "RPBE": 0.03}, {"member": "Ir(110)", "r²SCAN+rVV10": -0.04, "PBEsol": -0.03, "rev-vdW-DF2": -0.03, "RPBE": 0.02}, {"member": "Ir(111)", "r²SCAN+rVV10": 0.02, "PBEsol": 0.02, "rev-vdW-DF2": 0.03, "RPBE": 0.08}, {"member": "Mg(0001)", "r²SCAN+rVV10": 0.14, "PBEsol": 0.16, "rev-vdW-DF2": 0.13, "RPBE": 0.08}, {"member": "Nb(100)", "r²SCAN+rVV10": -0.15, "PBEsol": -0.14, "rev-vdW-DF2": -0.12, "RPBE": -0.11}, {"member": "Nb(110)", "r²SCAN+rVV10": -0.08, "PBEsol": -0.06, "rev-vdW-DF2": -0.07, "RPBE": -0.07}, {"member": "Os(0001)", "r²SCAN+rVV10": 0.0, "PBEsol": 0.0, "rev-vdW-DF2": 0.01, "RPBE": 0.06}, {"member": "Pd(100)", "note": "Its own record lists doubts.", "r²SCAN+rVV10": 0.0, "PBEsol": 0.01, "rev-vdW-DF2": 0.0, "RPBE": 0.02}, {"member": "Pd(110)", "note": "Its own record lists doubts.", "r²SCAN+rVV10": -0.05, "PBEsol": -0.04, "rev-vdW-DF2": -0.05, "RPBE": -0.02}, {"member": "Pd(111)", "note": "Its own record lists doubts.", "r²SCAN+rVV10": 0.01, "PBEsol": 0.02, "rev-vdW-DF2": 0.01, "RPBE": 0.03}, {"member": "Pt(100)", "r²SCAN+rVV10": -0.04, "PBEsol": -0.02, "rev-vdW-DF2": -0.03, "RPBE": 0.0}, {"member": "Pt(110)", "note": "Its own record lists doubts.", "r²SCAN+rVV10": -0.05, "PBEsol": -0.03, "rev-vdW-DF2": -0.04, "RPBE": 0.01}, {"member": "Pt(111)", "note": "Its own record lists doubts.", "r²SCAN+rVV10": -0.03, "PBEsol": -0.03, "rev-vdW-DF2": -0.03, "RPBE": 0.0}, {"member": "Re(0001)", "r²SCAN+rVV10": -0.01, "PBEsol": -0.01, "rev-vdW-DF2": 0.0, "RPBE": 0.05}, {"member": "Rh(100)", "r²SCAN+rVV10": 0.03, "PBEsol": 0.04, "rev-vdW-DF2": 0.04, "RPBE": 0.07}, {"member": "Rh(110)", "note": "Its own record lists doubts.", "r²SCAN+rVV10": -0.02, "PBEsol": -0.02, "rev-vdW-DF2": -0.01, "RPBE": 0.02}, {"member": "Rh(111)", "note": "Its own record lists doubts.", "r²SCAN+rVV10": 0.09, "PBEsol": 0.09, "rev-vdW-DF2": 0.1, "RPBE": 0.13}, {"member": "Ru(0001)", "r²SCAN+rVV10": 0.06, "PBEsol": 0.06, "rev-vdW-DF2": 0.06, "RPBE": 0.11}, {"member": "Ta(100)", "r²SCAN+rVV10": -0.18, "PBEsol": -0.17, "rev-vdW-DF2": -0.16, "RPBE": -0.16}, {"member": "Ta(110)", "r²SCAN+rVV10": -0.12, "PBEsol": -0.1, "rev-vdW-DF2": -0.11, "RPBE": -0.11}, {"member": "Ti(0001)", "note": "Its own record lists doubts.", "r²SCAN+rVV10": -0.03, "PBEsol": -0.03, "rev-vdW-DF2": -0.04, "RPBE": -0.04}, {"member": "W(100)", "note": "Its own record lists doubts.", "r²SCAN+rVV10": -0.09, "PBEsol": -0.06, "rev-vdW-DF2": -0.06, "RPBE": -0.06}, {"member": "W(110)", "r²SCAN+rVV10": -0.05, "PBEsol": -0.03, "rev-vdW-DF2": -0.03, "RPBE": 0.0}, {"member": "Zn(0001)", "r²SCAN+rVV10": 0.4, "PBEsol": 0.35, "rev-vdW-DF2": 0.34, "RPBE": 0.33}, {"member": "Zr(0001)", "note": "Its own record lists doubts.", "r²SCAN+rVV10": 0.2, "PBEsol": 0.19, "rev-vdW-DF2": 0.14, "RPBE": 0.11}, {"member": "bare TaC(100)", "r²SCAN+rVV10": -0.11, "PBEsol": -0.11, "rev-vdW-DF2": -0.09, "RPBE": -0.08}, {"member": "bare TiC(100)", "r²SCAN+rVV10": -0.41, "PBEsol": -0.42, "rev-vdW-DF2": -0.37, "RPBE": -0.35}, {"member": "bare TiN(100)", "r²SCAN+rVV10": -0.03, "PBEsol": -0.06, "rev-vdW-DF2": -0.03, "RPBE": 0.01}, {"member": "bare TiN(111), ending in Ti", "note": "Its own record lists doubts.", "r²SCAN+rVV10": -0.04, "PBEsol": -0.01, "rev-vdW-DF2": -0.03, "RPBE": -0.05}, {"member": "bare WC(0001), ending in W", "r²SCAN+rVV10": -0.1, "PBEsol": -0.09, "rev-vdW-DF2": -0.08, "RPBE": -0.05}, {"member": "bare ZrN(100)", "r²SCAN+rVV10": -0.05, "PBEsol": -0.12, "rev-vdW-DF2": -0.05, "RPBE": 0.01}, {"member": "bare cubic TaN(100)", "note": "Its own record lists doubts.", "r²SCAN+rVV10": 0.0, "PBEsol": 0.0, "rev-vdW-DF2": 0.05, "RPBE": 0.01}, {"member": "bare θ-TaN(0001), ending in Ta", "note": "Its own record lists doubts.", "r²SCAN+rVV10": -0.18, "PBEsol": -0.16, "rev-vdW-DF2": -0.16, "RPBE": -0.14}, {"member": "monolayer MoS₂", "r²SCAN+rVV10": 0.15, "PBEsol": 0.13, "rev-vdW-DF2": 0.15}, {"member": "monolayer WSe₂", "r²SCAN+rVV10": 0.23, "PBEsol": 0.21, "rev-vdW-DF2": 0.23}, {"member": "monolayer WS₂", "r²SCAN+rVV10": 0.16, "PBEsol": 0.14, "rev-vdW-DF2": 0.16}], "agreement": {"margin": 0.04, "PBEsol against r²SCAN+rVV10": {"on_each_member's_sign": {"agree": 21, "disagree": 0, "too_close_to_tell": 23}, "on_each_pair's_order": {"agree": 644, "disagree": 0, "too_close_to_tell": 302}, "mean_difference": 0.00205, "mean_absolute_difference_as_percent_of_the_mean_size": 16.2, "mean_absolute_difference_in_changes_between_members_as_percent_of_their_mean_size": 15.6}, "rev-vdW-DF2 against r²SCAN+rVV10": {"on_each_member's_sign": {"agree": 22, "disagree": 0, "too_close_to_tell": 22}, "on_each_pair's_order": {"agree": 641, "disagree": 0, "too_close_to_tell": 305}, "mean_difference": 0.00432, "mean_absolute_difference_as_percent_of_the_mean_size": 17.7, "mean_absolute_difference_in_changes_between_members_as_percent_of_their_mean_size": 16.7}, "RPBE against r²SCAN+rVV10": {"on_each_member's_sign": {"agree": 16, "disagree": 0, "too_close_to_tell": 25}, "on_each_pair's_order": {"agree": 487, "disagree": 2, "too_close_to_tell": 331}, "mean_difference": 0.0188, "mean_absolute_difference_as_percent_of_the_mean_size": 46.9, "mean_absolute_difference_in_changes_between_members_as_percent_of_their_mean_size": 34.6}}}, {"quantity": "the first layer buried under the substrate's top one, over lying on it, in eV per atom", "methods_and_checks": ["Slab DFT in our DFT code, on pseudomorphic layers in the face's smallest cell, whose stacking r²SCAN+rVV10 chose and each method relaxed (VASP's values are single points). A negative first layer wets. This method missed our own mark against measurements. In r²SCAN+rVV10 the first layer's sign gave the observed growth in 29 of 35 pairs, and wrongly said 'wets' in 1 and 'does not wet' in 5, while guessing that metals alone are wetted gets 29. Most of the latter misses are cobalt's. Real growth needn't be in equilibrium, and no nitride or carbide was among those pairs. On twelve of their own faces, metals' layers, which should be zero, were within 0.04 eV of it (about 1% of their cohesive energies). The smallest cell can hold a layer that isn't stable. "], "members": [{"member": "Al(100)", "r²SCAN+rVV10": 0.14, "PBEsol": 0.08, "rev-vdW-DF2": 0.06, "RPBE": 0.21}, {"member": "Al(110)", "r²SCAN+rVV10": 0.12, "PBEsol": 0.13, "rev-vdW-DF2": 0.1, "RPBE": 0.25}, {"member": "Al(111)", "r²SCAN+rVV10": -0.02, "PBEsol": -0.03, "rev-vdW-DF2": -0.03, "RPBE": 0.09}, {"member": "Au(100)", "r²SCAN+rVV10": -0.13, "PBEsol": -0.1, "rev-vdW-DF2": -0.11, "RPBE": -0.12}, {"member": "Au(110)", "r²SCAN+rVV10": -0.01, "PBEsol": 0.02, "rev-vdW-DF2": -0.01, "RPBE": -0.03}, {"member": "Au(111)", "r²SCAN+rVV10": -0.15, "PBEsol": -0.13, "rev-vdW-DF2": -0.12, "RPBE": -0.14}, {"member": "Fe(100)", "r²SCAN+rVV10": 1.25, "PBEsol": 1.43, "rev-vdW-DF2": 1.37, "RPBE": 1.3}, {"member": "Hf(0001)", "note": "Its own record lists doubts.", "r²SCAN+rVV10": 0.96, "PBEsol": 0.88, "rev-vdW-DF2": 0.9, "RPBE": 1.02}, {"member": "Ir(100)", "r²SCAN+rVV10": 1.64, "PBEsol": 1.68, "rev-vdW-DF2": 1.59, "RPBE": 1.57}, {"member": "Ir(110)", "r²SCAN+rVV10": 1.98, "PBEsol": 1.94, "rev-vdW-DF2": 1.89, "RPBE": 1.93}, {"member": "Ir(111)", "r²SCAN+rVV10": 0.9, "PBEsol": 0.94, "rev-vdW-DF2": 0.91, "RPBE": 0.88}, {"member": "Mg(0001)", "r²SCAN+rVV10": -0.3, "PBEsol": -0.32, "rev-vdW-DF2": -0.3, "RPBE": -0.14}, {"member": "Nb(100)", "r²SCAN+rVV10": 1.82, "PBEsol": 1.87, "rev-vdW-DF2": 1.92, "RPBE": 2.02}, {"member": "Nb(110)", "r²SCAN+rVV10": 1.15, "PBEsol": 1.12, "rev-vdW-DF2": 1.14, "RPBE": 1.2}, {"member": "Os(0001)", "r²SCAN+rVV10": 1.73, "PBEsol": 1.7, "rev-vdW-DF2": 1.67, "RPBE": 1.66}, {"member": "Pd(100)", "note": "Its own record lists doubts.", "r²SCAN+rVV10": 0.32, "PBEsol": 0.36, "rev-vdW-DF2": 0.33, "RPBE": 0.3}, {"member": "Pd(110)", "note": "Its own record lists doubts.", "r²SCAN+rVV10": 0.38, "PBEsol": 0.42, "rev-vdW-DF2": 0.4, "RPBE": 0.36}, {"member": "Pd(111)", "note": "Its own record lists doubts.", "r²SCAN+rVV10": 0.12, "PBEsol": 0.15, "rev-vdW-DF2": 0.14, "RPBE": 0.11}, {"member": "Pt(100)", "r²SCAN+rVV10": 0.58, "PBEsol": 0.63, "rev-vdW-DF2": 0.58, "RPBE": 0.55}, {"member": "Pt(110)", "note": "Its own record lists doubts.", "r²SCAN+rVV10": 0.72, "PBEsol": 0.76, "rev-vdW-DF2": 0.72, "RPBE": 0.71}, {"member": "Pt(111)", "note": "Its own record lists doubts.", "r²SCAN+rVV10": 0.07, "PBEsol": 0.13, "rev-vdW-DF2": 0.12, "RPBE": 0.09}, {"member": "Re(0001)", "r²SCAN+rVV10": 1.7, "PBEsol": 1.65, "rev-vdW-DF2": 1.65, "RPBE": 1.67}, {"member": "Rh(100)", "r²SCAN+rVV10": 1.03, "PBEsol": 1.15, "rev-vdW-DF2": 1.09, "RPBE": 1.03}, {"member": "Rh(110)", "note": "Its own record lists doubts.", "r²SCAN+rVV10": 1.27, "PBEsol": 1.34, "rev-vdW-DF2": 1.3, "RPBE": 1.27}, {"member": "Rh(111)", "note": "Its own record lists doubts.", "r²SCAN+rVV10": 0.71, "PBEsol": 0.78, "rev-vdW-DF2": 0.76, "RPBE": 0.71}, {"member": "Ru(0001)", "r²SCAN+rVV10": 1.35, "PBEsol": 1.47, "rev-vdW-DF2": 1.43, "RPBE": 1.38}, {"member": "Ta(100)", "r²SCAN+rVV10": 2.29, "PBEsol": 2.23, "rev-vdW-DF2": 2.26, "RPBE": 2.38}, {"member": "Ta(110)", "r²SCAN+rVV10": 1.38, "PBEsol": 1.31, "rev-vdW-DF2": 1.32, "RPBE": 1.4}, {"member": "Ti(0001)", "note": "Its own record lists doubts.", "r²SCAN+rVV10": 0.86, "PBEsol": 0.84, "rev-vdW-DF2": 0.85, "RPBE": 0.93}, {"member": "W(100)", "note": "Its own record lists doubts.", "r²SCAN+rVV10": 3.37, "PBEsol": 3.19, "rev-vdW-DF2": 3.19, "RPBE": 3.34}, {"member": "W(110)", "r²SCAN+rVV10": 1.94, "PBEsol": 1.81, "rev-vdW-DF2": 1.8, "RPBE": 1.87}, {"member": "Zn(0001)", "r²SCAN+rVV10": -0.12, "PBEsol": -0.12, "rev-vdW-DF2": -0.13, "RPBE": -0.08}, {"member": "Zr(0001)", "note": "Its own record lists doubts.", "r²SCAN+rVV10": 0.76, "PBEsol": 0.71, "rev-vdW-DF2": 0.74, "RPBE": 0.86}], "agreement": {"margin": 0.04, "PBEsol against r²SCAN+rVV10": {"on_each_member's_sign": {"agree": 31, "disagree": 0, "too_close_to_tell": 2}, "on_each_pair's_order": {"agree": 501, "disagree": 5, "too_close_to_tell": 22}, "mean_difference": 0.00636, "mean_absolute_difference_as_percent_of_the_mean_size": 6.0, "mean_absolute_difference_in_changes_between_members_as_percent_of_their_mean_size": 8.3}, "rev-vdW-DF2 against r²SCAN+rVV10": {"on_each_member's_sign": {"agree": 31, "disagree": 0, "too_close_to_tell": 2}, "on_each_pair's_order": {"agree": 505, "disagree": 3, "too_close_to_tell": 20}, "mean_difference": -0.00848, "mean_absolute_difference_as_percent_of_the_mean_size": 4.7, "mean_absolute_difference_in_changes_between_members_as_percent_of_their_mean_size": 7.1}, "RPBE against r²SCAN+rVV10": {"on_each_member's_sign": {"agree": 31, "disagree": 0, "too_close_to_tell": 2}, "on_each_pair's_order": {"agree": 505, "disagree": 2, "too_close_to_tell": 21}, "mean_difference": 0.0233, "mean_absolute_difference_as_percent_of_the_mean_size": 5.3, "mean_absolute_difference_in_changes_between_members_as_percent_of_their_mean_size": 7.6}}}]}